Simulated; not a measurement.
{"property": "ideal shear strength", "host": "AlAs", "host_structure": "zinc-blende", "load": "shear on (1 1 1) along [1 1 -2]", "series": ["Ideal strengths of zinc-blende AlAs", "The ideal strength of zinc-blende crystals in shear on (1 1 1) along [1 1 -2]"], "definition": "The crystal's (1 1 1) planes, whose normal is z, are sheared evenly towards [1 1 -2], which is x, with its atoms and the other five stresses relaxed. The ideal strength is the first peak of the true stress against the engineering strain, along a path that keeps the cell's periodicity and the symmetry that the load leaves. It is an upper bound for a crystal with no defects, and real ones usually fail far below it.", "method": "r²SCAN, PBEsol and RPBE each relaxed the crystal and followed its own path, in VASP 6.6.1 (a patched build), in a cell of 2 atoms with 5,832 k-points and Gaussian smearing of 0.1 eV. All values are from plane waves to 600 eV and the PAW datasets Al and As_d. Stresses were corrected for the basis's Pulay stress. An optimiser of ours relaxed whatever the load's symmetry leaves free, until what was left should change the stress by about 1% or 0.02 GPa, though a point, even the peak, can be some 6% high where the crystal is about to give way. The highest point was then nudged, within that symmetry, and relaxed again more tightly. A fall of under 2% or 0.03 GPa isn't counted as a peak. The peak is the highest calculated point, so its strain can be off by half a step, and its stress can be about 2% low. HSE06 is a single point at r²SCAN's peak, on 125 k-points. Its stress is the slope of its energy along that path, with r²SCAN's change to the finer mesh added, so it only estimates its own peak. The runs had no spin, and at the highest stress a start from parallel moments found no lower state. r²SCAN's path was tested near its highest stress, and further back if it was unstable there. The test took the phonons by finite displacements (Phonopy), at the 16 wavevectors of a supercell of 32 atoms with 64 k-points, and long waves in every direction from the elastic constants under that stress. It misses instabilities at other wavevectors, and any that has healed by that strain. Wavevectors are in the conventional cell's reciprocal vectors. Gaps are those on the k-mesh. There is no spin–orbit coupling, zero-point motion or temperature.", "known_errors": "On the cases calculated so far, the main method missed its check against published measurements, most of them taken from abstracts or at second hand: a crystal's lowest limit in shear differed from the stress at an indenter's first pop-in by 38% (1.9 GPa) at the median of 22 crystals, and was the higher in 12, and the order was right in 83% of the pairs whose measurements differ by over 30%. In a sample of cases, a finer k-mesh with less smearing moved most peaks by under 1%, but several metals' by up to 7%. Where a curve pauses, the mesh can also decide whether that pause counts as the first peak, and so change the value severalfold. Single points in a second code, our DFT code, on the same structures gave most peak stresses within 2%, and all over 1 GPa within 6%. Where PBEsol's peak was estimated in the same way as HSE06's, as a test, it missed that functional's own by 1% at the median, but by over 10% in a few cases.", "doubts": ["Some of these results are doubtful; see the notes after them."], "peak_stress_GPa": {"r2SCAN": 6.8, "PBEsol": 4.74, "RPBE": 5.59, "HSE06": 6.47}, "agreement": "The methods span 2.06 GPa, or 35% of their mean size.", "strain_at_the_peak_percent": {"r2SCAN": 42.0, "PBEsol": 31.5, "RPBE": 35.0}, "how_the_path_ends": {"r2SCAN, PBEsol and RPBE": "The stress passes through a smooth peak."}, "earlier_instability": "In r²SCAN no tested phonon or long wave is clearly unstable at a strain of 35.0%, where the stress is 97% of its highest.", "peak_stress_over_modulus_under_this_load_r2SCAN": 0.187, "unstrained_crystal": {"space_group": "F-43m (216)", "conventional_cell_to_which_the_indices_refer": {"r2SCAN": {"a_ang": 5.675}, "PBEsol": {"a_ang": 5.675}, "RPBE": {"a_ang": 5.769}}, "modulus_under_this_load_from_the_elastic_constants_r2SCAN_GPa": 36, "the_same_from_a_parabola_through_the_path's_first_three_points_r2SCAN_GPa": 37, "structure_r2SCAN": {"cell_ang": [[-1.158, 2.006, 3.277], [-1.158, -2.006, 3.277], [2.317, 0.0, 3.277]], "atoms_ang": ["Al 0.000 0.000 0.000", "As 0.000 0.000 2.457"]}}, "path_r2SCAN": {"columns": ["strain_percent", "stress_GPa", "energy_meV_per_atom", "volume_change_percent", "strain_along_z_percent", "the_Al–As_bond_that_stretches_most_ang", "gap_eV"], "rows": ["0.0 | 0.0 | 0.0 | 0.0 | 0.0 | 2.457 | 1.81", "1.4 | 0.5 | 0.5 | 0.0 | 0.0 | 2.458 | 1.72", "3.5 | 1.2 | 3.1 | 0.0 | 0.0 | 2.458 | 1.6", "7.0 | 2.25 | 11.8 | -0.1 | 0.0 | 2.461 | 1.39", "10.5 | 3.15 | 25.6 | -0.3 | 0.0 | 2.465 | 1.19", "14.0 | 3.92 | 43.7 | -0.6 | 0.0 | 2.471 | 0.98", "17.5 | 4.56 | 65.6 | -1.0 | -0.1 | 2.477 | 0.77", "21.0 | 5.1 | 90.6 | -1.5 | -0.3 | 2.485 | 0.55", "24.5 | 5.56 | 118.4 | -2.1 | -0.5 | 2.493 | 0.32", "28.0 | 5.97 | 148.4 | -2.7 | -0.8 | 2.502 | 0.08", "31.5 | 6.32 | 180.5 | -3.5 | -1.1 | 2.512 | 0.0", "35.0 | 6.59 | 214.0 | -4.4 | -1.5 | 2.522 | 0.0", "38.5 | 6.76 | 248.6 | -5.4 | -2.0 | 2.532 | 0.0", "42.0 | 6.8 | 283.4 | -6.5 | -2.5 | 2.54 | 0.0", "45.5 | 6.8 | 318.2 | -7.7 | -3.0 | 2.549 | 0.0", "49.0 | 6.62 | 351.7 | -9.0 | -3.5 | 2.558 | 0.0"]}, "tests_of_stability_r2SCAN": {"columns": ["strain_percent", "lowest_phonon", "stiffness_of_the_softest_long_wave_GPa"], "rows": ["35.0 | 2.18 THz at q = (0.5, 0, 0.5) | 4.9"]}, "path_PBEsol_strain_percent_and_stress_GPa": "0.0 0.0; 1.4 0.44; 3.5 1.05; 7.0 1.95; 10.5 2.71; 14.0 3.33; 17.5 3.83; 21.0 4.23; 24.5 4.53; 28.0 4.71; 31.5 4.74; 35.0 4.72; 38.5 4.57", "path_RPBE_strain_percent_and_stress_GPa": "0.0 0.0; 1.4 0.45; 3.5 1.08; 7.0 2.03; 10.5 2.86; 14.0 3.55; 17.5 4.13; 21.0 4.61; 24.5 5.0; 28.0 5.31; 31.5 5.52; 35.0 5.59; 38.5 5.59; 42.0 5.5; 45.5 5.22", "at_the_highest_stress_r2SCAN": {"space_group": "Cm (8)", "stresses_xx_yy_zz_yz_xz_xy_GPa_tension_positive": [0.01, -0.01, 0.0, 0.0, 6.8, 0.0], "bonds_in_the_cell_with_their_lengths_unstrained_and_here_ang": ["1 Al–As: 2.46 to 2.54", "1 Al–As: 2.46 to 2.53", "2 Al–As: 2.46 to 2.44"], "structure": {"cell_ang": [[0.318, 2.106, 3.195], [0.318, -2.106, 3.195], [3.493, 0.0, 3.195]], "atoms_ang": ["Al -0.051 0.000 0.062", "As 1.083 0.000 2.334"]}}, "gaps_there_on_HSE06's_mesh_eV": {"HSE06": 0.0, "r2SCAN": 0.0}, "notes_on_the_results": {"doubts": ["The peak is far out, so a distortion that the path forbids may well set in much earlier."]}, "run_times": ["r²SCAN relaxation of the crystal, in VASP (2 atoms): 198 s on 16 vCPUs (AMD EPYC).", "r²SCAN relaxations along the path, in VASP, 4 runs (2 atoms): 1,279 to 2,239 s each on 16 vCPUs (AMD EPYC).", "r²SCAN single point at the peak, and a trial of moments, in VASP (2 atoms): 915 s on 16 vCPUs (AMD EPYC).", "HSE06 single point at the peak, in VASP (2 atoms): 359 s on 32 vCPUs (AMD EPYC).", "r²SCAN single point at the peak, in VASP (2 atoms): 31 s on 16 vCPUs (AMD EPYC).", "r²SCAN phonons and stiffness of the unstrained crystal, in VASP (32 atoms): 2,181 s on 32 vCPUs (AMD EPYC).", "r²SCAN phonons and stiffness of the strained crystal, in VASP (32 atoms): 4,574 s on 32 vCPUs (AMD EPYC).", "PBEsol relaxation of the crystal, in VASP (2 atoms): 16 s on 16 vCPUs (AMD EPYC).", "PBEsol relaxations along the path, in VASP (2 atoms): 1,316 s on 16 vCPUs (AMD EPYC).", "RPBE relaxation of the crystal, in VASP (2 atoms): 34 s on 16 vCPUs (AMD EPYC).", "RPBE relaxations along the path, in VASP, 2 runs (2 atoms): 484 to 1,246 s each on 16 vCPUs (AMD EPYC)."]}